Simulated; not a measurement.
{"material": "P6₃/mmc Re(0001) on Pnma YScO₃(110)", "family": "metals on semiconductors and insulators", "design": {"substrate": "YScO3", "film": "Re", "fit": 1}, "method": "One abrupt interface between two stoichiometric slabs in vacuum, at 0 K, with the film strained to the substrate. Indices are on the axes of each space group's standard setting. Each crystal was relaxed beforehand in r²SCAN+rVV10 in VASP. The learned potential PET-MAD ranked its faces and endings, and with D3 chose the arrangement, and but for magnetic metals and some other magnets set the film's thinning and inner displacements and each slab's far face, which DFT holds as they are. r²SCAN+rVV10 in our DFT code (PAW, 480 eV, dipole correction) relaxed up to 6 Å on each side of the interface, and the same atoms of each slab alone, for up to three pairs of endings. The values are those of the pair with the highest work of separation less the cost of its two cuts, which is the potential's less what the bare slabs gain in DFT. Band edges are those of the unstrained bulk crystals in HSE06, plus any spin–orbit shift from r²SCAN in VASP, lined up by the atoms' potentials in each slab's middle, and followed to the interface along any field there.", "check_against_measurements": {"summary": "The barriers were compared with published measurements on 249 pairs, whatever face was measured and with a pair's two barriers related by its measured gap, and were 0.45 eV off for electrons and 0.53 for holes (root mean square), with the largest misses on wide gaps. Their differences between two substrates under one metal beat predicting none, though for electrons only narrowly without the gaps of over 5 eV, but those between two metals on one substrate didn't: they were 0.44 eV off against 0.38, though 70% of those measured at 0.2 eV or more had the right sign. The works were compared with those of 62 pairs, mostly from liquid drops on ceramics or glass and then raised by 28% (the median by which the solid metals' calculated surface energies exceed their liquids' measured surface tensions), and were 0.76 J/m² too high on average, most of all on nitrides, SiC and diamond, and their differences were worse than predicting none (1.04 against 0.54 J/m²). The dipole is unchecked. Where two metals' barriers were calculated to differ by 0.65 eV or more, the measured difference was typically a third of that, so a ranking of metals is the calculation's, and may not hold in real contacts. The 25 electron barriers that were calculated at 0.6 eV or less, with 1.5 eV or more for holes, were 0.5 eV too low on average. About a fifth of the library was added after this comparison: most of its magnets, ordered alloys and semimetals, every crystal of over 24 atoms, and those with Pr, Nd or a noble gas. Eleven electron barriers with those metals, seven of them Cr's, were then 0.77 eV off, or 0.43 without Cr on BN, which was 2.2 eV too low. Three more were stopped unfinished.", "properties": {"electron barrier": {"bar": "missed, with an error in a change of substrate of 0.63 eV, against a bar of 0.40 and 1.31 for predicting no change", "least_change_taken_as_resolved": "0.65 eV"}, "hole barrier": {"bar": "missed, with an error in a change of substrate of 0.80 eV, against a bar of 0.40 and 1.71 for predicting no change", "least_change_taken_as_resolved": "0.8 eV"}}, "failed": {"a barrier's change between two metals on one substrate": "an error of 0.44 eV, against a bar of 0.40 and 0.38 for predicting no change", "work of separation": "an error in a change of 1.04 J/m², against a bar of 0.45 and 0.54 for predicting no change"}}, "known_limit": "Against measurements of liquid metals on crystals with a gap, this method's works of separation did worse than predicting no change. They are those of ideal, clean faces, and can be many times the measured ones, above all on diamond, SiC and nitrides.", "warnings": ["Nothing tests how far the two crystals would react in time, or whether this interface could be grown. Other faces, endings or oxygen contents can give very different values."], "caution": "Some of these results are doubtful; see the notes after them.", "substrate": {"formula": "YScO3", "space_group": "Pnma", "lattice_lengths_A": [5.715, 7.888, 5.417], "face": "(110)", "cells_in_the_ending": 1, "outer_planes_before_relaxing": "Y, O₂ at 0.5 Å, O at 0.9 Å, Sc₂ at 1.5 Å (the cut goes through a plane of YO₃, and leaves it partly filled, with O₂)", "on_the_relaxed_bare_face": "each element's outermost atom lies at a depth of 0.0 Å for Y, 0.1 Å for O and 1.2 Å for Sc", "hse06_gap_eV": 6.3, "r2scan_rvv10_gap_without_spin_orbit_coupling_eV": 5.03, "spin_orbit_coupling_included": true, "bare_ionisation_energy_eV": 5.86, "bare_electron_affinity_eV": -0.44}, "film": {"formula": "Re", "space_group": "P6_3/mmc", "lattice_lengths_A": [2.751, 2.751, 4.448], "face": "(0001)", "cells_in_the_ending": 1, "outer_planes_before_relaxing": "Re, Re at 2.2 Å", "note": "The lattice lengths are the unstrained crystal's, and the bare levels the strained film's.", "bare_work_function_eV": 5.04}, "fit": "8 cells of Re(0001) on 1 of YScO₃(110), with [11-20] along [001], in 52.8 Å² and 128 atoms; the film is strained by +2.2% and −1.6% in the plane and −0.2% along its normal", "values": {"electron_barrier_eV": 2.84, "hole_barrier_eV": 3.46, "work_of_separation_J_per_m2": 1.56, "shortest_distance_across_A": 1.97, "interface_dipole_eV": 2.64}, "standard_errors": {}, "definitions": {"electron_barrier_eV": "The substrate's conduction edge less the Fermi level.", "hole_barrier_eV": "The Fermi level less the substrate's valence edge.", "work_of_separation_J_per_m2": "The energy to part the interface into two relaxed slabs, with the film still strained.", "shortest_distance_across_A": "The shortest distance between an atom of the substrate and one of the film.", "interface_dipole_eV": "How far joining raises the film's levels against the substrate's, from where a common vacuum level puts them."}, "search": ["the learned potential PET-MAD, with D3's dispersion, relaxed 32 placings of 2 pairs of endings, and has a work of separation of 1.93 J/m² for this one", "YScO₃ ends, before relaxing and in one cell of its face, in Y, O₂ at 0.5 Å, O at 0.9 Å, Sc₂ at 1.5 Å (the cut goes through a plane of YO₃, and leaves it partly filled, with O₂)", "Re ends, before relaxing and in one cell of its face, in Re, Re at 2.2 Å"], "other_endings": ["in the same DFT with YScO₃ ending in O₂, YO at 0.7 Å, Sc₂ at 1.4 Å, YO at 2.1 Å (the cut goes through a plane of YO₃, and leaves it partly filled, with O₂), which ranks 0.11 J/m² behind: electron barrier 2.33 eV, hole barrier 3.97 eV, dipole +1.44 eV and work of separation 1.55 J/m², with a bare ionisation energy of 7.58 eV for YScO₃ and Re–O nearest across (its joined cell's furthest atom, of O, moved 0.69 Å)"], "bonding": "shortest distance across 1.97 Å (Re–O, the film's atom first); contacts within 1.17 times their covalent radii and 0.7 Å of both atoms' shortest: Re–O 5.7 per nm² at 1.97–2.08 Å, Re–Y 3.8 per nm² at 2.74–3.36 Å, Re–Sc 5.7 per nm² at 3.18–3.54 Å", "structure": {"cell_A": [[5.417, 0.0, 0.0], [0.0, 9.741, 0.0], [0.0, 0.0, 44.8]], "symbols": "Y O O O Sc Sc O Y O O O O Y O Sc Sc O Y O O O O Y O Sc Sc O Y O O O O Y O Sc Sc O Y O O O O Y O Sc Sc O Y O O O O Y O Sc Sc O Y O O O O Y O Sc Sc O Y O O O O Y O Sc Sc O O O Y Re Re Re Re Re Re Re Re Re Re Re Re Re Re Re Re Re Re Re Re Re Re Re Re Re Re Re Re Re Re Re Re Re Re Re Re Re Re Re Re Re Re Re Re Re Re Re Re", "substrate_atoms": 80, "positions_from_the_learned_potential_A": [[5.35, 0.51, 6.8], [0.87, 8.28, 6.89], [3.27, 0.29, 6.97], [4.7, 2.63, 7.31], [2.88, 2.09, 7.97], [0.09, 6.87, 8.0], [1.1, 0.92, 8.56], [2.49, 8.78, 8.68], [2.05, 3.75, 8.76], [4.57, 5.41, 9.09], [1.66, 6.72, 9.14], [4.66, 8.28, 9.2], [5.42, 3.35, 9.29], [3.74, 1.37, 9.63], [5.42, 0.3, 10.28], [2.77, 5.18, 10.06], [1.65, 8.97, 10.78], [0.11, 6.92, 11.06], [0.69, 2.08, 11.1], [3.75, 3.74, 11.28], [1.1, 4.94, 11.39], [3.41, 6.6, 11.59], [2.81, 1.74, 11.65], [4.37, 9.48, 11.92], [2.71, 8.38, 12.48], [0.0, 3.51, 12.48], [1.03, 7.31, 13.06], [2.61, 5.32, 13.34], [2.01, 0.43, 13.37], [4.39, 2.05, 13.59], [1.68, 3.3, 13.68], [4.71, 4.92, 13.9], [5.31, 0.02, 13.93], [3.73, 7.78, 14.21], [0.0, 6.71, 14.79], [2.71, 1.84, 14.79], [1.68, 5.63, 15.37], [0.1, 3.65, 15.66], [0.7, 8.49, 15.69], [3.73, 0.37, 15.9], [1.03, 1.62, 16.0], [3.41, 3.24, 16.22], [2.81, 8.09, 16.25], [4.39, 6.11, 16.53], [2.71, 5.03, 17.11], [0.0, 0.16, 17.11], [1.03, 3.95, 17.69], [2.61, 1.97, 17.97], [2.01, 6.82, 18.0], [4.39, 8.44, 18.22], [1.68, 9.68, 18.31], [4.71, 1.56, 18.53], [5.31, 6.41, 18.56], [3.73, 4.43, 18.84], [0.0, 3.35, 19.42], [2.71, 8.22, 19.42], [1.63, 2.24, 20.02], [0.12, 0.26, 20.28], [0.72, 5.11, 20.36], [3.82, 6.8, 20.51], [1.07, 8.02, 20.67], [3.41, 9.65, 20.76], [2.85, 4.84, 20.92], [4.33, 2.8, 21.11], [2.74, 1.65, 21.58], [0.06, 6.54, 21.85], [1.11, 0.61, 22.38], [2.64, 8.39, 22.54], [2.07, 3.36, 22.98], [4.38, 5.06, 22.75], [1.9, 6.27, 22.8], [4.69, 7.95, 23.12], [5.28, 3.02, 23.11], [3.87, 0.98, 23.22], [5.37, 9.55, 24.08], [2.93, 5.13, 24.14], [1.88, 8.98, 24.62], [0.42, 1.68, 24.89], [3.99, 3.54, 24.89], [2.57, 1.8, 24.7], [3.06, 4.69, 38.0], [4.42, 3.86, 35.88], [3.06, 4.68, 33.63], [4.41, 3.86, 31.44], [3.06, 4.68, 29.15], [4.31, 3.85, 26.86], [1.71, 7.12, 38.0], [3.06, 6.29, 35.88], [1.71, 7.12, 33.63], [3.06, 6.3, 31.4], [1.7, 7.13, 29.16], [3.03, 6.35, 27.04], [0.35, 4.69, 38.0], [1.71, 3.86, 35.88], [0.36, 4.68, 33.63], [1.71, 3.88, 31.42], [0.31, 4.7, 29.18], [1.62, 3.93, 27.13], [4.42, 7.12, 38.0], [0.36, 6.29, 35.88], [4.42, 7.12, 33.63], [0.36, 6.29, 31.42], [4.42, 7.11, 29.18], [0.34, 6.29, 27.0], [3.06, 9.56, 38.0], [4.42, 8.73, 35.88], [3.06, 9.55, 33.63], [4.46, 8.73, 31.42], [3.08, 9.45, 29.32], [4.5, 8.68, 27.04], [1.71, 2.25, 38.0], [3.06, 1.42, 35.88], [1.71, 2.25, 33.63], [3.06, 1.43, 31.41], [1.66, 2.29, 29.23], [2.98, 1.17, 27.34], [0.35, 9.56, 38.0], [1.71, 8.73, 35.88], [0.36, 9.55, 33.63], [1.7, 8.73, 31.45], [0.42, 9.57, 29.06], [1.81, 8.64, 26.53], [4.42, 2.25, 38.0], [0.36, 1.42, 35.88], [4.42, 2.25, 33.63], [0.34, 1.41, 31.4], [4.43, 2.31, 29.15], [0.25, 1.48, 26.91]], "relaxed_positions_A": [[5.35, 0.51, 6.8], [0.87, 8.28, 6.89], [3.27, 0.29, 6.97], [4.7, 2.63, 7.31], [2.88, 2.09, 7.97], [0.09, 6.87, 8.0], [1.1, 0.92, 8.56], [2.49, 8.78, 8.68], [2.05, 3.75, 8.76], [4.57, 5.41, 9.09], [1.66, 6.72, 9.14], [4.66, 8.28, 9.2], [5.42, 3.35, 9.29], [3.74, 1.37, 9.63], [5.42, 0.3, 10.28], [2.77, 5.18, 10.06], [1.65, 8.97, 10.78], [0.11, 6.92, 11.06], [0.69, 2.08, 11.1], [3.75, 3.74, 11.28], [1.1, 4.94, 11.39], [3.41, 6.6, 11.59], [2.81, 1.74, 11.65], [4.37, 9.48, 11.92], [2.71, 8.38, 12.48], [0.0, 3.51, 12.48], [1.03, 7.31, 13.06], [2.61, 5.32, 13.34], [2.01, 0.43, 13.37], [4.39, 2.05, 13.59], [1.68, 3.3, 13.68], [4.71, 4.92, 13.9], [5.31, 0.02, 13.93], [3.73, 7.78, 14.21], [0.0, 6.71, 14.79], [2.71, 1.84, 14.79], [1.68, 5.63, 15.37], [0.1, 3.65, 15.66], [0.7, 8.49, 15.69], [3.73, 0.37, 15.9], [1.03, 1.62, 16.0], [3.41, 3.24, 16.22], [2.81, 8.09, 16.25], [4.39, 6.11, 16.53], [2.71, 5.03, 17.11], [0.0, 0.16, 17.11], [1.03, 3.95, 17.69], [2.61, 1.97, 17.97], [2.01, 6.82, 18.0], [4.39, 8.44, 18.22], [1.68, 9.68, 18.31], [4.71, 1.56, 18.53], [5.31, 6.41, 18.56], [3.73, 4.43, 18.84], [0.0, 3.35, 19.42], [2.71, 8.22, 19.42], [1.63, 2.24, 20.01], [0.12, 0.26, 20.29], [0.73, 5.11, 20.35], [3.83, 6.8, 20.5], [1.07, 8.02, 20.66], [3.4, 9.66, 20.76], [2.85, 4.84, 20.93], [4.34, 2.8, 21.11], [2.73, 1.67, 21.59], [0.07, 6.55, 21.85], [1.11, 0.61, 22.38], [2.66, 8.41, 22.55], [2.07, 3.37, 22.95], [4.39, 5.06, 22.74], [1.92, 6.28, 22.77], [4.71, 7.98, 23.08], [5.27, 3.03, 23.12], [3.87, 0.97, 23.21], [5.39, 9.57, 24.06], [2.95, 5.14, 24.12], [1.91, 9.03, 24.64], [0.42, 1.7, 24.89], [3.93, 3.55, 24.89], [2.56, 1.78, 24.71], [3.04, 4.66, 38.01], [4.4, 3.83, 35.9], [3.05, 4.66, 33.64], [4.41, 3.81, 31.48], [3.07, 4.66, 29.19], [4.29, 3.82, 26.92], [1.69, 7.1, 38.01], [3.04, 6.27, 35.9], [1.69, 7.09, 33.64], [3.05, 6.26, 31.47], [1.69, 7.07, 29.14], [3.02, 6.33, 27.07], [0.33, 4.66, 38.01], [1.69, 3.83, 35.9], [0.34, 4.66, 33.64], [1.7, 3.82, 31.48], [0.32, 4.68, 29.16], [1.63, 3.88, 27.16], [4.4, 7.1, 38.01], [0.34, 6.27, 35.9], [4.4, 7.09, 33.64], [0.36, 6.25, 31.48], [4.42, 7.07, 29.19], [0.33, 6.26, 27.01], [3.04, 9.53, 38.01], [4.4, 8.7, 35.9], [3.05, 9.53, 33.64], [4.42, 8.69, 31.46], [3.04, 9.41, 29.27], [4.55, 8.65, 27.08], [1.69, 2.23, 38.01], [3.04, 1.4, 35.9], [1.69, 2.22, 33.64], [3.05, 1.38, 31.46], [1.66, 2.23, 29.23], [3.02, 1.15, 27.33], [0.33, 9.53, 38.01], [1.69, 8.7, 35.9], [0.34, 9.53, 33.64], [1.69, 8.69, 31.52], [0.4, 9.53, 29.11], [1.74, 8.64, 26.56], [4.4, 2.23, 38.01], [0.34, 1.4, 35.9], [4.4, 2.22, 33.64], [0.34, 1.37, 31.47], [4.42, 2.26, 29.2], [0.27, 1.47, 26.93]], "largest_force_eV_per_A": 0.077}, "notes_on_the_results": {"warnings": ["YScO₃'s bare levels, and so the dipole, are those of its partly filled plane, and may be far from a real surface's. So may the line-up, where the crystals hardly bond."]}, "run_times": ["structure search with the learned potential PET-MAD and D3 (128 atoms): 344 s on 16 vCPUs (AMD EPYC).", "r²SCAN+rVV10 potentials and edges of a bulk crystal in our DFT code (20 atoms): 13 s on 16 vCPUs (AMD EPYC).", "HSE06 band edges of a bulk crystal in our DFT code (20 atoms): 14 s on 60 vCPUs (AMD EPYC).", "r²SCAN+rVV10 relaxation of a slab in our DFT code, 5 runs (48 to 128 atoms): 33 to 700 s each on 16 vCPUs (AMD EPYC, Intel Xeon).", "r²SCAN+rVV10 single point of a slab in our DFT code, 5 runs (48 to 128 atoms): 44 to 551 s each on 16 vCPUs (AMD EPYC, Intel Xeon)."]}